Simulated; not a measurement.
{"material": "Pm-3m HfIr₃(110) on Fd-3m La₂Hf₂O₇(110)", "family": "metals on semiconductors and insulators", "design": {"substrate": "La2Hf2O7", "film": "HfIr3", "fit": 1}, "method": "One abrupt interface between two stoichiometric slabs in vacuum, at 0 K, with the film strained to the substrate. Indices are on the axes of each space group's standard setting. Each crystal was relaxed beforehand in r²SCAN+rVV10 in VASP. The learned potential PET-MAD ranked its faces and endings, and with D3 chose the arrangement, and but for magnetic metals and some other magnets set the film's thinning and inner displacements and each slab's far face, which DFT holds as they are. r²SCAN+rVV10 in our DFT code (PAW, 480 eV, dipole correction) relaxed up to 6 Å on each side of the interface, and the same atoms of each slab alone, for up to three pairs of endings. The values are those of the pair with the highest work of separation less the cost of its two cuts, which is the potential's less what the bare slabs gain in DFT. Band edges are those of the unstrained bulk crystals in HSE06, plus any spin–orbit shift from r²SCAN in VASP, lined up by the atoms' potentials in each slab's middle, and followed to the interface along any field there.", "check_against_measurements": {"summary": "The barriers were compared with published measurements on 249 pairs, whatever face was measured and with a pair's two barriers related by its measured gap, and were 0.45 eV off for electrons and 0.53 for holes (root mean square), with the largest misses on wide gaps. Their differences between two substrates under one metal beat predicting none, though for electrons only narrowly without the gaps of over 5 eV, but those between two metals on one substrate didn't: they were 0.44 eV off against 0.38, though 70% of those measured at 0.2 eV or more had the right sign. The works were compared with those of 62 pairs, mostly from liquid drops on ceramics or glass and then raised by 28% (the median by which the solid metals' calculated surface energies exceed their liquids' measured surface tensions), and were 0.76 J/m² too high on average, most of all on nitrides, SiC and diamond, and their differences were worse than predicting none (1.04 against 0.54 J/m²). The dipole is unchecked. Where two metals' barriers were calculated to differ by 0.65 eV or more, the measured difference was typically a third of that, so a ranking of metals is the calculation's, and may not hold in real contacts. The 25 electron barriers that were calculated at 0.6 eV or less, with 1.5 eV or more for holes, were 0.5 eV too low on average. About a fifth of the library was added after this comparison: most of its magnets, ordered alloys and semimetals, every crystal of over 24 atoms, and those with Pr, Nd or a noble gas. Eleven electron barriers with those metals, seven of them Cr's, were then 0.77 eV off, or 0.43 without Cr on BN, which was 2.2 eV too low. Three more were stopped unfinished.", "properties": {"electron barrier": {"bar": "missed, with an error in a change of substrate of 0.63 eV, against a bar of 0.40 and 1.31 for predicting no change", "least_change_taken_as_resolved": "0.65 eV"}, "hole barrier": {"bar": "missed, with an error in a change of substrate of 0.80 eV, against a bar of 0.40 and 1.71 for predicting no change", "least_change_taken_as_resolved": "0.8 eV"}}, "failed": {"a barrier's change between two metals on one substrate": "an error of 0.44 eV, against a bar of 0.40 and 0.38 for predicting no change", "work of separation": "an error in a change of 1.04 J/m², against a bar of 0.45 and 0.54 for predicting no change"}}, "known_limit": "Against measurements of liquid metals on crystals with a gap, this method's works of separation did worse than predicting no change. They are those of ideal, clean faces, and can be many times the measured ones, above all on diamond, SiC and nitrides. Our DFT code often warns that a k-mesh, which is shifted off Γ, lacks the crystal's symmetry. For 107 bulk crystals with that warning, the HSE06 gaps were within 0.1 eV of VASP's. Its effect on the slabs is untested.", "warnings": ["Nothing tests how far the two crystals would react in time, or whether this interface could be grown. Other faces, endings or oxygen contents can give very different values."], "caution": "Some of these results are doubtful; see the notes after them.", "substrate": {"formula": "La2Hf2O7", "space_group": "Fd-3m", "lattice_lengths_A": [10.736, 10.736, 10.736], "face": "(110)", "cells_in_the_ending": 1, "outer_planes_before_relaxing": "O₂, LaHf at 0.3 Å, O₂ at 0.7 Å, La₂Hf₂O₆ at 2.2 Å (the cut goes through a plane of O₄, and leaves it partly filled, with O₂)", "on_the_relaxed_bare_face": "each element's outermost atom lies at a depth of 0.0 Å for O, 0.2 Å for La and 0.3 Å for Hf", "hse06_gap_eV": 5.9, "r2scan_rvv10_gap_without_spin_orbit_coupling_eV": 4.76, "spin_orbit_coupling_included": true, "bare_ionisation_energy_eV": 6.66, "bare_electron_affinity_eV": 0.76}, "film": {"formula": "HfIr3", "space_group": "Pm-3m", "lattice_lengths_A": [3.926, 3.926, 3.926], "face": "(110)", "cells_in_the_ending": 1, "outer_planes_before_relaxing": "HfIr, Ir₂ at 1.4 Å, HfIr at 2.8 Å", "on_the_relaxed_bare_face": "each element's outermost atom lies at a depth of 0.0 Å for Hf and 0.0 Å for Ir", "note": "The lattice lengths are the unstrained crystal's, and the bare levels the strained film's.", "bare_work_function_eV": 4.09}, "fit": "4 cells of HfIr₃(110) on 1 of La₂Hf₂O₇(110), with [001] along [1-10], in 81.5 Å² and 190 atoms; the film is strained by −3.3% and −3.3% in the plane and +2.2% along its normal", "values": {"electron_barrier_eV": 2.22, "hole_barrier_eV": 3.68, "work_of_separation_J_per_m2": 1.52, "shortest_distance_across_A": 2.01, "interface_dipole_eV": 1.11}, "standard_errors": {}, "definitions": {"electron_barrier_eV": "The substrate's conduction edge less the Fermi level.", "hole_barrier_eV": "The Fermi level less the substrate's valence edge.", "work_of_separation_J_per_m2": "The energy to part the interface into two relaxed slabs, with the film still strained.", "shortest_distance_across_A": "The shortest distance between an atom of the substrate and one of the film.", "interface_dipole_eV": "How far joining raises the film's levels against the substrate's, from where a common vacuum level puts them."}, "search": ["the learned potential PET-MAD, with D3's dispersion, relaxed 32 placings of 2 pairs of endings, and has a work of separation of 1.74 J/m² for this one", "La₂Hf₂O₇ ends, before relaxing and in one cell of its face, in O₂, LaHf at 0.3 Å, O₂ at 0.7 Å, La₂Hf₂O₆ at 2.2 Å (the cut goes through a plane of O₄, and leaves it partly filled, with O₂)", "HfIr₃ ends, before relaxing and in one cell of its face, in HfIr, Ir₂ at 1.4 Å, HfIr at 2.8 Å"], "other_endings": ["in the same DFT with HfIr₃ ending in Ir₂, HfIr at 1.4 Å, Ir₂ at 2.8 Å, which ranks 0.08 J/m² behind: electron barrier 2.45 eV, hole barrier 3.46 eV, dipole +1.56 eV and work of separation 1.41 J/m², with a bare work function of 4.77 eV for HfIr₃ and Ir–O nearest across (its joined cell's furthest atom, of O, moved 0.38 Å)"], "bonding": "shortest distance across 2.01 Å (Hf–O, the film's atom first); contacts within 1.17 times their covalent radii and 0.7 Å of both atoms' shortest: Hf–O 4.9 per nm² at 2.01–2.06 Å, Ir–Hf 3.7 per nm² at 2.78–3.31 Å, Ir–La 4.9 per nm² at 2.97–3.60 Å", "structure": {"cell_A": [[7.592, 0.0, 0.0], [0.0, 10.736, 0.0], [0.0, 0.0, 48.0]], "symbols": "O O La Hf O O La La Hf Hf O O O O O O O O O O La La Hf Hf O O O O La La Hf Hf O O O O O O O O O O La La Hf Hf O O O O La La Hf Hf O O O O O O O O O O La La Hf Hf O O O O La La Hf Hf O O O O O O O O O O La La Hf Hf O O O O La La Hf Hf O O O O O O O O La Hf O O Ir Ir Hf Ir Ir Ir Hf Ir Ir Ir Hf Ir Ir Ir Hf Ir Ir Ir Hf Ir Ir Ir Hf Ir Ir Ir Hf Ir Ir Ir Hf Ir Ir Ir Hf Ir Ir Ir Hf Ir Ir Ir Hf Ir Ir Ir Hf Ir Ir Ir Hf Ir Ir Ir Hf Ir Ir Ir Hf Ir Ir Ir Hf Ir Ir Ir Hf Ir Ir Ir Hf Ir Ir Ir Hf Ir Ir Ir Hf Ir", "substrate_atoms": 110, "positions_from_the_learned_potential_A": [[5.9, 8.11, 7.15], [1.69, 8.11, 7.14], [3.79, 9.57, 7.35], [7.59, 9.23, 7.49], [1.48, 0.01, 7.7], [6.12, 0.01, 7.7], [1.92, 6.7, 9.11], [5.67, 6.7, 9.11], [1.8, 1.2, 9.3], [5.79, 1.2, 9.3], [3.79, 8.3, 9.17], [0.0, 5.51, 9.25], [0.0, 2.12, 9.23], [3.8, 0.72, 8.98], [0.0, 8.55, 9.3], [3.8, 5.18, 9.22], [1.58, 10.7, 10.81], [2.26, 2.7, 10.67], [5.34, 2.7, 10.67], [6.01, 10.7, 10.81], [7.59, 4.04, 10.97], [3.8, 9.26, 11.21], [7.59, 9.32, 11.2], [3.79, 4.1, 11.0], [6.01, 8.07, 11.48], [5.35, 5.36, 11.49], [2.24, 5.36, 11.49], [1.58, 8.07, 11.48], [5.69, 1.34, 13.02], [1.9, 1.34, 13.02], [5.69, 6.71, 13.02], [1.9, 6.71, 13.02], [7.59, 2.68, 13.02], [3.8, 10.74, 13.02], [3.8, 7.57, 13.02], [0.0, 5.85, 13.02], [3.8, 3.16, 13.02], [0.0, 10.26, 13.02], [5.35, 5.37, 14.57], [6.03, 8.05, 14.57], [1.56, 8.05, 14.57], [2.24, 5.37, 14.57], [3.8, 9.39, 14.91], [0.0, 4.03, 14.91], [3.8, 4.03, 14.91], [0.0, 9.39, 14.91], [2.24, 2.68, 15.25], [1.56, 10.74, 15.25], [6.03, 10.74, 15.25], [5.35, 2.68, 15.25], [1.9, 6.71, 16.81], [5.69, 6.71, 16.81], [1.9, 1.34, 16.81], [5.69, 1.34, 16.81], [3.8, 8.05, 16.81], [0.0, 5.37, 16.81], [0.0, 2.2, 16.81], [3.8, 0.48, 16.81], [0.0, 8.53, 16.81], [3.8, 4.89, 16.81], [1.56, 0.0, 18.37], [2.24, 2.68, 18.37], [5.35, 2.68, 18.37], [6.03, 0.0, 18.37], [0.0, 4.03, 18.71], [3.8, 9.39, 18.71], [0.0, 9.39, 18.71], [3.8, 4.03, 18.71], [6.03, 8.05, 19.05], [5.35, 5.37, 19.05], [2.24, 5.37, 19.05], [1.56, 8.05, 19.05], [5.67, 1.36, 20.53], [1.92, 1.36, 20.53], [5.71, 6.7, 20.61], [1.88, 6.7, 20.61], [7.59, 2.67, 20.6], [3.8, 10.72, 20.57], [3.8, 7.56, 20.66], [0.0, 5.88, 20.57], [3.8, 3.12, 20.6], [7.59, 10.18, 20.62], [5.36, 5.28, 22.07], [6.13, 7.97, 22.31], [1.47, 7.98, 22.31], [2.24, 5.29, 22.08], [3.79, 9.32, 22.52], [7.59, 4.01, 22.58], [3.8, 4.01, 22.53], [7.59, 9.44, 22.49], [2.27, 2.65, 22.9], [1.66, 10.7, 22.61], [5.93, 10.7, 22.61], [5.33, 2.65, 22.9], [2.03, 6.49, 24.35], [5.57, 6.49, 24.36], [1.8, 1.22, 24.19], [5.8, 1.22, 24.19], [3.79, 8.16, 24.52], [0.0, 5.5, 24.25], [0.0, 2.13, 24.2], [3.8, 0.39, 24.2], [7.59, 10.06, 24.65], [3.8, 4.98, 24.33], [2.14, 1.24, 26.18], [5.44, 1.27, 26.17], [3.8, 9.91, 26.29], [0.0, 9.18, 26.47], [6.16, 7.77, 26.29], [1.42, 7.75, 26.28], [3.8, 8.53, 40.85], [3.81, 0.46, 40.86], [1.9, 1.81, 39.53], [1.91, 9.86, 39.61], [3.8, 0.47, 38.14], [3.8, 8.52, 38.14], [1.9, 9.86, 36.72], [1.91, 1.81, 36.72], [3.8, 8.52, 35.31], [3.8, 0.47, 35.32], [1.9, 1.81, 33.9], [1.9, 9.86, 33.9], [3.8, 0.48, 32.49], [3.8, 8.51, 32.49], [1.92, 9.86, 31.14], [1.92, 1.81, 31.02], [3.8, 8.52, 29.56], [3.8, 0.48, 29.57], [1.91, 1.82, 28.08], [1.84, 9.88, 28.42], [3.8, 3.16, 40.85], [3.81, 5.83, 40.86], [1.9, 7.18, 39.53], [1.91, 4.5, 39.61], [3.8, 5.84, 38.14], [3.8, 3.15, 38.14], [1.9, 4.49, 36.72], [1.91, 7.18, 36.72], [3.8, 3.15, 35.31], [3.8, 5.83, 35.32], [1.9, 7.18, 33.9], [1.9, 4.49, 33.9], [3.8, 5.83, 32.48], [3.8, 3.15, 32.49], [1.91, 4.48, 31.07], [1.92, 7.17, 31.04], [3.8, 3.15, 29.57], [3.8, 5.82, 29.63], [1.88, 7.15, 28.21], [1.91, 4.5, 28.28], [0.01, 8.53, 40.85], [0.01, 0.46, 40.86], [5.7, 1.81, 39.53], [5.7, 9.86, 39.61], [0.01, 0.47, 38.14], [0.01, 8.52, 38.14], [5.7, 9.86, 36.72], [5.7, 1.81, 36.72], [0.01, 8.52, 35.31], [0.01, 0.47, 35.32], [5.7, 1.81, 33.9], [5.7, 9.86, 33.9], [0.01, 0.47, 32.48], [0.01, 8.51, 32.49], [5.68, 9.86, 31.14], [5.69, 1.81, 31.02], [0.01, 8.49, 29.67], [0.01, 0.5, 29.68], [5.69, 1.82, 28.07], [5.77, 9.88, 28.42], [0.01, 3.16, 40.85], [0.01, 5.83, 40.86], [5.7, 7.18, 39.53], [5.7, 4.5, 39.61], [0.01, 5.84, 38.14], [0.01, 3.15, 38.14], [5.7, 4.49, 36.72], [5.7, 7.18, 36.72], [0.01, 3.15, 35.31], [0.01, 5.83, 35.32], [5.7, 7.18, 33.9], [5.7, 4.49, 33.9], [0.01, 5.84, 32.48], [0.01, 3.15, 32.48], [5.7, 4.48, 31.07], [5.69, 7.17, 31.04], [0.01, 3.15, 29.57], [0.01, 5.82, 29.63], [5.72, 7.14, 28.21], [5.7, 4.5, 28.28]], "relaxed_positions_A": [[5.9, 8.11, 7.15], [1.69, 8.11, 7.14], [3.79, 9.57, 7.35], [7.59, 9.23, 7.49], [1.48, 0.01, 7.7], [6.12, 0.01, 7.7], [1.92, 6.7, 9.11], [5.67, 6.7, 9.11], [1.8, 1.2, 9.3], [5.79, 1.2, 9.3], [3.79, 8.3, 9.17], [0.0, 5.51, 9.25], [0.0, 2.12, 9.23], [3.8, 0.72, 8.98], [0.0, 8.55, 9.3], [3.8, 5.18, 9.22], [1.58, 10.7, 10.81], [2.26, 2.7, 10.67], [5.34, 2.7, 10.67], [6.01, 10.7, 10.81], [7.59, 4.04, 10.97], [3.8, 9.26, 11.21], [7.59, 9.32, 11.2], [3.79, 4.1, 11.0], [6.01, 8.07, 11.48], [5.35, 5.36, 11.49], [2.24, 5.36, 11.49], [1.58, 8.07, 11.48], [5.69, 1.34, 13.02], [1.9, 1.34, 13.02], [5.69, 6.71, 13.02], [1.9, 6.71, 13.02], [7.59, 2.68, 13.02], [3.8, 10.74, 13.02], [3.8, 7.57, 13.02], [0.0, 5.85, 13.02], [3.8, 3.16, 13.02], [0.0, 10.26, 13.02], [5.35, 5.37, 14.57], [6.03, 8.05, 14.57], [1.56, 8.05, 14.57], [2.24, 5.37, 14.57], [3.8, 9.39, 14.91], [0.0, 4.03, 14.91], [3.8, 4.03, 14.91], [0.0, 9.39, 14.91], [2.24, 2.68, 15.25], [1.56, 10.74, 15.25], [6.03, 10.74, 15.25], [5.35, 2.68, 15.25], [1.9, 6.71, 16.81], [5.69, 6.71, 16.81], [1.9, 1.34, 16.81], [5.69, 1.34, 16.81], [3.8, 8.05, 16.81], [0.0, 5.37, 16.81], [0.0, 2.2, 16.81], [3.8, 0.48, 16.81], [0.0, 8.53, 16.81], [3.8, 4.89, 16.81], [1.56, 0.0, 18.37], [2.24, 2.68, 18.37], [5.35, 2.68, 18.37], [6.03, 0.0, 18.37], [0.0, 4.03, 18.71], [3.8, 9.39, 18.71], [0.0, 9.39, 18.71], [3.8, 4.03, 18.71], [6.03, 8.05, 19.05], [5.35, 5.37, 19.05], [2.24, 5.37, 19.05], [1.56, 8.05, 19.05], [5.67, 1.35, 20.54], [1.92, 1.35, 20.54], [5.71, 6.7, 20.61], [1.88, 6.7, 20.61], [7.59, 2.68, 20.6], [3.8, 10.72, 20.57], [3.8, 7.56, 20.66], [0.0, 5.88, 20.56], [3.8, 3.12, 20.61], [7.59, 10.19, 20.62], [5.36, 5.29, 22.08], [6.12, 7.98, 22.3], [1.47, 7.98, 22.3], [2.23, 5.29, 22.08], [3.8, 9.32, 22.52], [7.59, 3.99, 22.6], [3.8, 4.04, 22.54], [7.59, 9.44, 22.5], [2.27, 2.67, 22.92], [1.66, 10.71, 22.62], [5.93, 10.71, 22.62], [5.32, 2.67, 22.92], [2.01, 6.51, 24.36], [5.58, 6.51, 24.36], [1.82, 1.23, 24.19], [5.77, 1.23, 24.19], [3.8, 8.18, 24.54], [0.0, 5.5, 24.25], [0.0, 2.07, 24.18], [3.8, 0.39, 24.2], [7.6, 9.92, 24.65], [3.8, 5.01, 24.33], [2.14, 1.23, 26.18], [5.45, 1.23, 26.18], [3.8, 9.92, 26.32], [0.0, 9.15, 26.52], [6.18, 7.71, 26.33], [1.41, 7.71, 26.33], [3.8, 8.5, 40.94], [3.8, 0.44, 40.94], [1.9, 1.79, 39.62], [1.9, 9.84, 39.69], [3.8, 0.44, 38.22], [3.8, 8.5, 38.22], [1.9, 9.84, 36.81], [1.9, 1.79, 36.81], [3.8, 8.5, 35.4], [3.8, 0.44, 35.41], [1.9, 1.79, 33.99], [1.9, 9.84, 33.99], [3.8, 0.46, 32.58], [3.8, 8.48, 32.59], [1.93, 9.84, 31.23], [1.92, 1.78, 31.07], [3.8, 8.51, 29.63], [3.8, 0.47, 29.62], [1.91, 1.77, 28.1], [1.8, 9.87, 28.51], [3.8, 3.14, 40.94], [3.8, 5.81, 40.94], [1.9, 7.16, 39.62], [1.9, 4.47, 39.69], [3.8, 5.81, 38.22], [3.8, 3.13, 38.22], [1.9, 4.47, 36.81], [1.9, 7.16, 36.81], [3.8, 3.13, 35.4], [3.8, 5.81, 35.41], [1.9, 7.15, 33.99], [1.9, 4.47, 33.99], [3.8, 5.81, 32.57], [3.8, 3.13, 32.57], [1.91, 4.46, 31.17], [1.92, 7.16, 31.1], [3.8, 3.14, 29.59], [3.8, 5.79, 29.65], [1.88, 7.16, 28.26], [1.88, 4.47, 28.39], [0.0, 8.5, 40.94], [0.01, 0.44, 40.94], [5.7, 1.79, 39.62], [5.7, 9.84, 39.69], [0.0, 0.44, 38.22], [0.0, 8.5, 38.22], [5.69, 9.84, 36.81], [5.7, 1.79, 36.81], [0.0, 8.5, 35.4], [0.0, 0.44, 35.41], [5.7, 1.79, 33.99], [5.7, 9.84, 33.99], [0.0, 0.46, 32.56], [0.0, 8.48, 32.57], [5.67, 9.84, 31.23], [5.67, 1.78, 31.07], [0.0, 8.46, 29.76], [0.0, 0.49, 29.78], [5.68, 1.77, 28.1], [5.8, 9.87, 28.51], [0.0, 3.14, 40.94], [0.01, 5.81, 40.94], [5.7, 7.16, 39.62], [5.7, 4.47, 39.69], [0.0, 5.81, 38.22], [0.0, 3.13, 38.22], [5.69, 4.47, 36.81], [5.7, 7.16, 36.81], [0.0, 3.13, 35.4], [0.0, 5.81, 35.41], [5.7, 7.15, 33.99], [5.7, 4.47, 33.99], [0.0, 5.81, 32.57], [0.0, 3.13, 32.57], [5.69, 4.46, 31.17], [5.67, 7.16, 31.1], [0.0, 3.13, 29.62], [0.0, 5.79, 29.69], [5.71, 7.16, 28.26], [5.72, 4.47, 28.39]], "largest_force_eV_per_A": 0.015}, "notes_on_the_results": {"warnings": ["La₂Hf₂O₇'s bare levels, and so the dipole, are those of its partly filled plane, and may be far from a real surface's. So may the line-up, where the crystals hardly bond.", "The joined cell has rearranged, moving an atom of O in La₂Hf₂O₇ by 1.4 Å, and another search could end elsewhere.", "The crystals have begun to react or mix, and the values include that. These atoms have lost at least half of their shortest bonds to their own crystal, and are bonded to the other: 2 O of La₂Hf₂O₇ (from Hf to Hf)."]}, "run_times": ["structure search with the learned potential PET-MAD and D3 (190 atoms): 497 s on 16 vCPUs (AMD EPYC).", "r²SCAN+rVV10 potentials and edges of a bulk crystal in our DFT code (22 atoms): 9 s on 16 vCPUs (AMD EPYC).", "HSE06 band edges of a bulk crystal in our DFT code (22 atoms): 20 s on 60 vCPUs (AMD EPYC).", "r²SCAN+rVV10 relaxation of a slab in our DFT code, 5 runs (80 to 190 atoms): 77 to 1,143 s each on 16 vCPUs (AMD EPYC, Intel Xeon).", "r²SCAN+rVV10 single point of a slab in our DFT code, 2 runs (190 atoms): 324 to 440 s each on 60 vCPUs (AMD EPYC, Intel Xeon).", "r²SCAN+rVV10 single point of a slab in our DFT code, 3 runs (80 to 110 atoms): 112 to 138 s each on 16 vCPUs (AMD EPYC, Intel Xeon)."]}